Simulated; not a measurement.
{"formula": "FrNbSe3", "space_group": "P6_3mc", "property": "orbital make-up of the electronic states", "method": {"name": "r²SCAN+rVV10, with Löwdin's projections of the states", "program": "our DFT code", "known_error": "In our tests on 61 crystals, our DFT code and VASP agreed within 0.05 eV on a centre and 1 point on a share nine times in ten, but another choice of orbitals often changes a share by 10 to 60% of itself, and typically moves a centre by 0.1 eV, or by 0.3 for an early metal's d and 0.7 for a metal's p."}, "notes": ["Our DFT code projects the states on free atoms' orbitals, made orthogonal by Löwdin's method, and our own script averages over energy, so counts and shares are approximate.", "A shell's centre is the mean energy of the middle 80% of its filled states, over all its element's atoms, and its marks are the means around their 10% and 90% points. Its count includes its share of the bonds, so a formally empty shell has one too.", "Energies are from the valence-band top, and states are counted down to −17 eV. A shell may have gaps between its marks, so its centre is a mean and needn't be a level. Weight in a distant band can pull a mark far out, and the centre too.", "The shares of the highest filled and the lowest empty state are means over any states that are degenerate with them. Those within 0.3 eV can differ, since a flatter band nearby can outweigh that state.", "The rest of the states lies in shells that aren't named, such as most elements' outer s, or in no orbital, as between the atoms. Most metals' empty p shells aren't projected on, so their neighbours' counts and shares take in part of that weight.", "These states are calculated without spin–orbit coupling, which would split Se 4p.", "The remaining notes are on the crystal's structure and ground state.", "Nearly all the compounds of Fr from which the hull is built are copies of like elements' compounds, so a missing competing phase is likelier than usual."], "caution": "The crystal's structure or ground state is in some doubt; see the notes after the results.", "values": {"filled_shells": {"Nb 4d": {"electrons_per_atom": 3.9, "centre_eV": null, "lower_mark_eV": null, "upper_mark_eV": -1.8}, "Se 4p": {"electrons_per_atom": 4.5, "centre_eV": -2.4, "lower_mark_eV": -4.0, "upper_mark_eV": -0.7}}, "shares_within_0.3_eV_of_the_valence_band_top_percent": {"Se 4p": 99, "the rest": 1}, "shares_within_0.3_eV_of_the_conduction_band_bottom_percent": {"Se 4p": 68, "Nb 4d": 28, "the rest": 4}, "shares_of_the_highest_filled_state_percent": {"Se 4p": 100}, "shares_of_the_lowest_empty_state_percent": {"Se 4p": 57, "Nb 4d": 34, "the rest": 9}}, "structure": {"cell": {"a": 7.644, "c": 6.162}, "sites": [["Fr", "2b", "1/3", "2/3", 0], ["Nb", "2a", 0, 0, 0.1982], ["Se", "6c", 0.1593, 0.8407, 0.4987]], "relaxed_in": "r²SCAN+rVV10", "starting_structure": "a guess, made by putting other elements into another crystal's structure, with its cell estimated from like compounds, by learned potentials and a fit to DFT's volumes"}, "ground_state": {"method": "r²SCAN+rVV10", "program": "our DFT code", "energy_above_hull_meV_per_atom": 0, "magnetic_order": "none"}, "notes_on_the_results": {"notes": ["Part of Nb 4d lies far down, among the s bands, which pull its lower mark down to −8.5 eV, and can pull its centre too, which comes out at −3.32 eV, so neither is given as a value.", "The remaining notes are on the crystal's structure and ground state.", "The crystal's relaxation moved far from the starting structure.", "The crystal's relaxation began in space group P31c with 10 atoms in the primitive cell, and ended within 0.03 Å of the higher symmetry of space group P6_3mc.", "In r²SCAN+rVV10, a gap as narrow as this crystal's is often half the real one, or less."]}, "run_times": {"this_property": ["Our DFT code, r²SCAN+rVV10 single point with density of states (10 atoms, 5×5×5 k-mesh, 9×9×9 k-mesh for the density of states): 18 s on 16 vCPUs (AMD EPYC)."]}}